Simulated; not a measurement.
{"property": "local vibrational modes of a defect", "host": "α-quartz SiO₂", "formula": "SiO2", "defect": "C on a site of O paired with an interstitial Cu", "symbol": "C_O–Cu_i", "charge": "0", "space_group_of_the_host": "P3_221", "series": ["Local modes of C on a site of O paired with another defect, in α-quartz SiO₂", "Local modes of C_O–Cu_i in α-quartz SiO₂, by charge", "Local modes of C_O–Cu_i(0) across hosts"], "method": "Every value is calculated by DFT, and not measured, in the plane-wave PAW program VASP 6.6.1, and is in the meta-GGA r²SCAN unless it's under another method's name. The cell has 72 sites, on the lattice of r²SCAN in our DFT code, with one mean-value k-point, a cutoff of 500 eV and the PAW files C_GW_new, Cu_GW, O_GW_new and Si. Each run began with a rough one in PBEsol. The form and spin that it starts from were the lowest at this charge in HSE06, in a search of many sites, shapes and spins in our DFT code, on an earlier build, in which this charge is stable for some Fermi levels. That leaves out states whose carrier spreads into the host's bands. Such a search misses a lower form in about 4% of cases. r²SCAN relaxed that start, and moved the light atom (C#1) by ±0.02 Å along three axes. The other force constants began as the perfect supercell's in r²SCAN, with guessed springs for new bonds. Those that a local mode needs were then calculated, by further moves along it, until at least 95% of it lay along calculated moves. That analysis is by our own code. To compare methods, the screened hybrid HSE06 and the GGAs PBEsol and RPBE were each set to relax the defect in that cell, and to move one light atom there along its stiffest axis. All keep that one lattice. Each method's own would change its values. There is no dispersion term, spin–orbit coupling, temperature or zero-point expansion of the lattice.", "lab_check": "For modes of heavier atoms, r²SCAN passed a check against 45 measured lines in semiconductors, with none in an oxide. It found no mode for one. Its harmonic values of the rest were 2.0% off on average and 9% at worst, and its changes between defects in one host were 8% off, with the right sign in 269 of the 270 that were over 3%. HSE06 was about 2% off, and PBEsol and RPBE 3 to 4% too low. Over both H and heavier atoms, 45 isotope shifts were 4.6% off. Most of the measured lines were read in abstracts, reviews and tables, and no mode in a gap of the host's bands was among them.", "known_error": "In 95 defects in oxides, nitrides and other crystals with wide gaps, a cell of about twice this size changed local modes by 0.5% on average and 2.6% at most, but for one that relaxed otherwise. A 2×2×2 k-mesh changed those of about 120 defects by 0.2% on average and 3% at most. Harder PAW files at 950 eV changed 115 defects' modes by 0.5% on average and 7% at most. Moving every atom changed three defects' by at most 0.2%. A mode near a band's edge can count as local in one cell and not in another, and one can be missed if it's weakly localised, above all in a gap, or if it lies mostly on a displaced neighbour. Under 1,000 cm⁻¹ HSE06's values, which come from its forces, are now and then rough. ", "definitions": "A local mode here lies outside the perfect crystal's phonon bands (over 1% above their top, or in a gap and 2.5% clear of them), and has at least 30% of its kinetic energy on the light atoms and their neighbours. The defect's other atoms may have modes of their own, which are given apart, and only where they were calculated and lie over 2% above the bands. The point group is that of the atoms within about 3 Å of the defect, to 0.05 Å. Modes that it makes degenerate are given as one, at their mean, since the cell's shape and its k-points can split them, and can lower the point group too. Wavenumbers are harmonic unless they're called anharmonic, and are for each element's commonest isotope. Whether a mode shows in infrared absorption or Raman scattering isn't calculated. A light atom's force constants and own wavenumbers are with every other atom held, along its three principal axes, and aren't lines of a spectrum. Its quartiles are those of the wavenumbers among which its kinetic energy along that axis is shared once all atoms move. Inside the host's bands these are rough, since they rest mostly on the perfect crystal's force constants, and are no sharp lines. A small v is a vacancy.", "structure_in_r²SCAN": {"shape": "One C lies on a 2-fold site of O, with 2 Si at 1.76 Å and 1 Cu at 1.81 Å. One Cu lies between the sites, with 1 C at 1.81 Å and 1 O at 1.94 Å. Those two atoms are 1.81 Å apart.", "point_group": "C1", "atoms_Å": {"C#1": "0.000 0.000 0.000", "Si#2": "-1.056 0.681 -1.230", "Si#3": "0.536 -1.497 0.753", "Cu#4": "1.539 0.913 -0.238"}, "largest_force_left_eV/Å": 0.009}, "electrons_in_r²SCAN": {"net_spin_μB": 1, "moments_in_the_atoms'_spheres_μB": {"C#1": 0.38, "Cu#4": 0.14}, "least_gap_within_one_spin_at_the_k_point_eV": 1.76, "energies_of_other_net_spins_above_it_unrelaxed_eV": {"3 μB": 4.51}}, "top_of_the_host's_phonon_bands_in_r²SCAN": "1226 cm⁻¹, from the force constants of a perfect cell of 144 sites. Those lack the long-range field of the longest longitudinal optical waves, which may lie higher, or in a gap. Without that field a gap among the optical bands can also close, and a mode in it then isn't listed.", "local_modes": "In r²SCAN none was found about C#1, whose motion is shared among the host's own modes, or only weakly localised.", "light_atoms_in_r²SCAN": [{"atom": "C#1", "neighbours_Å": {"Si#2": 1.758, "Si#3": 1.76, "Cu#4": 1.805}, "principal_axes": [{"axis": "-0.48 0.65 -0.59", "force_constant_eV/Å²": 50.2, "own_wavenumber_cm⁻¹": 1066, "quartiles_cm⁻¹": [1110, 1150, 1190]}, {"axis": "0.81 0.58 -0.02", "force_constant_eV/Å²": 23.2, "own_wavenumber_cm⁻¹": 725, "quartiles_cm⁻¹": [670, 770, 820]}, {"axis": "-0.33 0.49 0.81", "force_constant_eV/Å²": 7.63, "own_wavenumber_cm⁻¹": 416, "quartiles_cm⁻¹": [300, 410, 460]}]}], "own_wavenumber_of_C#1_along_its_stiffest_axis": {"by_method_cm⁻¹": {"r²SCAN": 1066, "HSE06": 1079, "PBEsol": 1038, "RPBE": 1045}, "methods'_range_as_%_of_their_mean": 3.8}, "bonds_by_method_Å": {"mean from C#1 to Si#2 and Si#3": {"r²SCAN": 1.759, "HSE06": 1.756, "PBEsol": 1.765, "RPBE": 1.764}}, "host_crystal": {"primitive_cell_Å": ["4.9192 0.0000 0.0000", "-2.4596 4.2602 0.0000", "0.0000 0.0000 5.4160"], "supercell_matrices": {"72 sites": [[-1, -2, -1], [1, 2, -1], [2, 0, -1]]}}, "run_times": ["r²SCAN relaxation, force constants and local modes, in VASP, in the small cell (73 atoms): 1,798 s on 16 vCPUs (AMD EPYC).", "HSE06 relaxation and displacements, in VASP, in the small cell (73 atoms): 1,670 s on 32 vCPUs (Intel Xeon).", "PBEsol relaxation and displacements, in VASP, in the small cell (73 atoms): 769 s on 16 vCPUs (AMD EPYC).", "RPBE relaxation and displacements, in VASP, in the small cell (73 atoms): 432 s on 16 vCPUs (AMD EPYC).", "r²SCAN single point at another spin, in VASP, in the small cell (73 atoms): 115 s on 16 vCPUs (AMD EPYC)."]}